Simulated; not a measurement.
{"formula": "Ra2LuPoO6", "space_group": "Fm-3m", "property": "orbital make-up of the electronic states", "method": {"name": "r²SCAN, with Löwdin's projections of the states", "program": "our DFT code", "known_error": "In our tests on 61 crystals, our DFT code and VASP agreed within 0.05 eV on a centre and 1 point on a share nine times in ten, but another choice of orbitals often changes a share by 10 to 60% of itself, and typically moves a centre by 0.1 eV, or by 0.3 for an early metal's d and 0.7 for a metal's p."}, "notes": ["Our DFT code projects the states on free atoms' orbitals, made orthogonal by Löwdin's method, and our own script averages over energy, so counts and shares are approximate.", "A shell's centre is the mean energy of the middle 80% of its filled states, over all its element's atoms, and its marks are the means around their 10% and 90% points. Its count includes its share of the bonds, so a formally empty shell has one too.", "What a shell has below the lowest energy that is counted, as in the 2s bands of N, O and F, is left out, so its count can be short.", "Energies are from the Fermi level, and states are counted down to −12 eV. A shell may have gaps between its marks, so its centre is a mean and needn't be a level. Weight in a distant band can pull a mark far out, and the centre too.", "Densities of states are of both spins, and are converged to about 5%, except beside narrow peaks and in dips. Those at the Fermi level are averaged over about 0.1 eV, so beside a steep edge they take in its tail.", "The rest of the states lies in shells that aren't named, such as most elements' outer s, or in no orbital, as between the atoms. Most metals' empty p shells aren't projected on, so their neighbours' counts and shares take in part of that weight.", "The empty d shell of Ra is projected on for the shares, and not for the counts.", "The d shells of Ra and Lu are wide enough to take in part of the neighbours' states, so their weight in the filled states and at the Fermi level can be too high.", "r²SCAN puts Lu's filled 4f levels too high, so their centre is too shallow.", "These states are calculated without spin–orbit coupling, which would split Lu 4f and Po 6p.", "The remaining notes are on the crystal's structure and ground state.", "Nearly all the compounds of Po and Ra from which the hull is built are copies of like elements' compounds, so a missing competing phase is likelier than usual."], "values": {"filled_shells": {"Lu 5d": {"electrons_per_atom": 1.4, "centre_eV": -3.74, "lower_mark_eV": -7.8, "upper_mark_eV": -2.4}, "Lu 4f": {"electrons_per_atom": 14.0, "centre_eV": -2.99, "lower_mark_eV": -3.4, "upper_mark_eV": -2.3}, "Po 6p": {"electrons_per_atom": 1.5, "centre_eV": -5.61, "lower_mark_eV": -6.1, "upper_mark_eV": -4.7}, "O 2p": {"electrons_per_atom": 5.1, "centre_eV": -2.93, "lower_mark_eV": -5.3, "upper_mark_eV": -1.8}}, "states_at_the_fermi_level_per_eV_per_atom": 0.28, "mean_states_per_eV_per_atom_in_ranges_from_the_fermi_level": {"−1.5 to 0 eV": 0.067, "−0.3 to 0 eV": 0.24, "0 to 0.3 eV": 0.27, "0 to 1.5 eV": 0.067}, "shares_at_the_fermi_level_percent": {"O 2p": 68, "Lu 5d": 5, "Lu 4f": 2, "the rest": 25}, "states_at_the_fermi_level_per_eV_per_atom_of_its_element": {"Ra 6d": 0.002, "Lu 5d": 0.13, "Lu 4f": 0.063, "Po 6p": 0.01, "O 2p": 0.32}}, "structure": {"cell": {"a": 8.694}, "sites": [["Ra", "8c", 0.25, 0.25, 0.25], ["Lu", "4a", 0, 0, 0], ["Po", "4b", 0.5, 0.5, 0.5], ["O", "24e", 0.2518, 0, 0]], "relaxed_in": "r²SCAN", "starting_structure": "a guess, made by putting other elements into another crystal's structure, with its cell estimated from like compounds, by learned potentials and a fit to DFT's volumes"}, "ground_state": {"method": "r²SCAN", "program": "our DFT code", "energy_above_hull_meV_per_atom": 0, "magnetic_order": "none"}, "notes_on_the_results": {"notes": ["Within 1.5 eV of the Fermi level the density of states, per eV and atom and averaged over about 0.1 eV, is highest (0.29) at +0.05 eV. It stays above half of that from −0.28 to +0.33 eV. Within 1.5 eV of the Fermi level it is lowest (0.000) at the upper end of that range.", "The remaining notes are on the crystal's structure and ground state.", "The crystal's relaxation began in space group R-3 with 10 atoms in the primitive cell, and ended within 0.03 Å of the higher symmetry of space group Fm-3m."]}, "run_times": {"this_property": ["Our DFT code, r²SCAN single point with density of states, 2 runs (10 atoms, 7×7×7 k-mesh, 13×13×13 k-mesh for the density of states): 39 s each on 16 vCPUs (Intel Xeon).", "Of these, the runs added for the analysis of the shells (methods run: r²SCAN) used 10 vCPU-minutes.", "Of these, the runs added for the analysis of the Fermi level (methods run: r²SCAN) used 10 vCPU-minutes.", "A calculation may also rest on runs that weren't added for it."]}}